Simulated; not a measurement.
{"formula": "La2NH3", "space_group": "C2/m", "property": "band gap", "method": {"name": "HSE06, without phonons or spin–orbit coupling, but for the values that name the coupling", "program": "dft", "known_error": "In our tests on 150 semiconductors to which it gave 1 to 4 eV, HSE06 missed the measured gap by 0.3 eV on average, and was up to about 1 eV too narrow in ionic ones."}, "notes": ["HSE06's band edges were sought on its k-mesh, at points where the ground state's bands lie at or near their edges, and where its own levels pointed to a narrower gap. So a place that symmetry doesn't fix is usually taken from those bands, and is only rough.", "Coordinates of k are in the reciprocal axes of the conventional cell."], "caution": "The crystal's structure or ground state is in some doubt; see the notes after the results.", "values": {"band_gap_eV": 2.4, "gap_type": "indirect", "valence_top_at": "near k = (0.17, 0.47, 0.03)", "conduction_bottom_at": "near k = (0.54, 0, −0.05)", "least_direct_gap_eV": 2.66, "least_direct_gap_at": "near k = (0.54, 0, −0.11)", "band_gap_with_spin_orbit_eV": 2.39}, "structure": {"cell": {"a": 13.685, "b": 4.052, "c": 7.13, "beta": 99.89}, "sites": [["La", "4i", 0.1095, 0, 0.3878], ["La", "4i", 0.3775, 0, 0.1405], ["N", "4i", 0.0665, 0, 0.6967], ["H", "4i", 0.1954, 0, 0.0868], ["H", "4i", 0.3128, 0, 0.4558], ["H", "4i", 0.4343, 0, 0.8212]], "relaxed_in": "r²SCAN", "starting_structure": "a guess, made by putting other elements into another crystal's structure, and relaxing or resizing it with learned potentials"}, "ground_state": {"method": "r²SCAN", "program": "dft", "energy_above_hull_meV_per_atom": 0, "band_gap_eV": 1.83, "magnetic_order": "none"}, "notes_on_the_results": {"notes": ["The gap with spin–orbit coupling is HSE06's, less the 0.01 eV that the coupling takes from the gap in r²SCAN on this structure.", "The remaining notes are on the crystal's structure and ground state.", "Learned potentials relaxed some other structures of this formula and put them higher, and DFT didn't calculate them, so one may still be lower."]}, "run_times": {"this_property": ["HSE06 single point with band energies (12 atoms, 64 k-points, bands at 9 k-points): 17 s on 16 vCPUs (Intel Xeon).", "r²SCAN+SOC single point with band energies (12 atoms, 60 k-points, with a search for the band edges over many further k-points): 7 s on 16 vCPUs (AMD EPYC).", "Together these used 6.4 vCPU-minutes.", "Of these, the runs added for a study of the band edges with spin–orbit coupling (methods run: r²SCAN+SOC) used 1.9 vCPU-minutes.", "A calculation may also rest on runs that weren't added for it."]}}